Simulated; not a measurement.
{"series": "Ordered monolayers: R–SH → RS* + ½ H₂; bare W(110); 3.54 molecules per nm²", "what_changes": "the tail", "about": "These values are gathered from the members' own records, and the series may have further members that aren't given here. A pair of members is compared in the methods that have both. The methods disagree on it if two put it in opposite orders, each by more than any stated margin, and it's otherwise too close to tell if one is within that margin. Signs are counted likewise. A percentage is null where the mean size is within the margin. Agreement between methods doesn't show that they're right.", "quantities": [{"quantity": "the energy of the equation, per molecule, in eV", "members": [{"member": "R = ethyl", "rev-vdW-DF2": -2.57, "r²SCAN+rVV10": -2.72, "optB88-vdW": -2.53, "BEEF-vdW": -2.23}, {"member": "R = butyl", "rev-vdW-DF2": -2.7, "r²SCAN+rVV10": -2.87, "optB88-vdW": -2.71, "BEEF-vdW": -2.32}, {"member": "R = 1H,1H,2H,2H-perfluorohexyl", "rev-vdW-DF2": -2.74, "r²SCAN+rVV10": -3.05, "optB88-vdW": -2.91, "BEEF-vdW": -2.48}, {"member": "R = pentafluorophenyl", "note": "Another packing fell 1.58 eV a molecule lower in rev-vdW-DF2, as its C–F bond parted, so this layer may not last.", "rev-vdW-DF2": -2.62, "r²SCAN+rVV10": -2.88, "optB88-vdW": -2.71, "BEEF-vdW": -2.38}, {"member": "R = phenyl", "note": "A ring has leant over, and binds the metal through its own carbons, so its values are unlike an upright layer's, which in BEEF-vdW is often the lower.", "rev-vdW-DF2": -3.34, "r²SCAN+rVV10": -3.55, "optB88-vdW": -3.17, "BEEF-vdW": -2.58}, {"member": "R = benzyl", "note": "A ring has leant over, and binds the metal through its own carbons, so its values are unlike an upright layer's, which in BEEF-vdW is often the lower.", "rev-vdW-DF2": -3.27, "r²SCAN+rVV10": -3.51, "optB88-vdW": -3.11, "BEEF-vdW": -2.4}, {"member": "R = octyl", "rev-vdW-DF2": -3.09, "r²SCAN+rVV10": -3.24, "optB88-vdW": -3.26, "BEEF-vdW": -2.66}, {"member": "R = 1H,1H,2H,2H-perfluorodecyl", "rev-vdW-DF2": -3.04, "r²SCAN+rVV10": -3.43, "optB88-vdW": -3.45, "BEEF-vdW": -2.9}, {"member": "R = 11-aminoundecyl", "rev-vdW-DF2": -3.39, "r²SCAN+rVV10": -3.55, "optB88-vdW": -3.67, "BEEF-vdW": -2.95}, {"member": "R = 11-hydroxyundecyl", "rev-vdW-DF2": -3.4, "r²SCAN+rVV10": -3.56, "optB88-vdW": -3.69, "BEEF-vdW": -2.94}, {"member": "R = undec-10-enyl", "rev-vdW-DF2": -3.32, "r²SCAN+rVV10": -3.47, "optB88-vdW": -3.57, "BEEF-vdW": -2.86}, {"member": "R = undecyl", "rev-vdW-DF2": -3.34, "r²SCAN+rVV10": -3.48, "optB88-vdW": -3.61, "BEEF-vdW": -2.87}, {"member": "R = 12,12,12-trifluorododecyl", "rev-vdW-DF2": -3.39, "r²SCAN+rVV10": -3.62, "optB88-vdW": -3.7, "BEEF-vdW": -2.99}, {"member": "R = biphenyl-4-yl", "rev-vdW-DF2": -3.18, "r²SCAN+rVV10": -3.38, "optB88-vdW": -3.34, "BEEF-vdW": -2.6}, {"member": "R = dodecyl", "rev-vdW-DF2": -3.36, "r²SCAN+rVV10": -3.51, "optB88-vdW": -3.65, "BEEF-vdW": -2.96}, {"member": "R = octadecyl", "rev-vdW-DF2": -3.86, "r²SCAN+rVV10": -4.07, "optB88-vdW": -4.36, "BEEF-vdW": -3.28}], "agreement": {"margin": 0.1, "r²SCAN+rVV10 against rev-vdW-DF2": {"on_each_member's_sign": {"agree": 16, "disagree": 0}, "on_each_pair's_order": {"agree": 80, "disagree": 0, "too_close_to_tell": 40}, "mean_difference": -0.205, "mean_absolute_difference_as_percent_of_the_mean_size": 6.5, "mean_absolute_difference_in_changes_between_members_as_percent_of_their_mean_size": 18.8}, "optB88-vdW against rev-vdW-DF2": {"on_each_member's_sign": {"agree": 16, "disagree": 0}, "on_each_pair's_order": {"agree": 83, "disagree": 5, "too_close_to_tell": 32}, "mean_difference": -0.177, "mean_absolute_difference_as_percent_of_the_mean_size": 7.1, "mean_absolute_difference_in_changes_between_members_as_percent_of_their_mean_size": 55.8}, "BEEF-vdW against rev-vdW-DF2": {"on_each_member's_sign": {"agree": 16, "disagree": 0}, "on_each_pair's_order": {"agree": 71, "disagree": 4, "too_close_to_tell": 45}, "mean_difference": 0.451, "mean_absolute_difference_as_percent_of_the_mean_size": 14.2, "mean_absolute_difference_in_changes_between_members_as_percent_of_their_mean_size": 52.2}}}, {"quantity": "the change of work function, in eV"}]}